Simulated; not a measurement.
{"formula": "PoS", "space_group": "P1", "property": "band gap", "method": {"name": "HSE06, without phonons or spin–orbit coupling, but for the values that name the coupling", "program": "dft", "known_error": "We have no test against measurement on compounds of Po or At, and in our tests on 56 of Tl, Pb or Bi, HSE06 without spin–orbit coupling missed the measured gap by 0.5 eV on average, and was usually too wide."}, "notes": ["HSE06's band edges were sought on its k-mesh, at points where the ground state's bands lie at or near their edges, and where its own levels pointed to a narrower gap. So a place that symmetry doesn't fix is usually taken from those bands, and is only rough.", "The change that spin–orbit coupling makes to the gap is from HSE06 made self-consistent with it.", "The gap with the coupling is the one to compare with measurement.", "In our tests on 16 gaps under 4 eV, HSE06 with the coupling was 0.2 eV narrower than measured on average, and it can be 1 eV narrower in an ionic crystal.", "Coordinates of k are in the reciprocal axes of the conventional cell.", "The remaining notes are on the crystal's structure and ground state.", "Rough estimates, from structures that learned potentials relaxed, put some other structures of this formula higher, and DFT didn't calculate them.", "Nearly all the compounds of Po from which the hull is built are copies of like elements' compounds, so a missing competing phase is likelier than usual.", "The ground state's two gaps alone don't show whether spin–orbit coupling has inverted the bands."], "values": {"band_gap_eV": 1.13, "gap_type": "indirect", "valence_top_at": "near k = (−0.25, 0.24, 0.35)", "conduction_bottom_at": "Γ", "least_direct_gap_eV": 1.38, "least_direct_gap_at": "zone-boundary point k = (0, 0, 0.5)", "band_gap_with_spin_orbit_eV": 0.63, "least_direct_gap_with_spin_orbit_eV": 1.0}, "structure": {"cell": {"a": 4.104, "b": 4.424, "c": 10.712, "alpha": 88.86, "beta": 89.45, "gamma": 63.56}, "sites": [["Po", "1a", 0, 0, 0], ["Po", "1a", -0.0056, 0.984, 0.5287], ["Po", "1a", 0.6769, 0.6835, 0.3382], ["S", "1a", 0.4402, 0.2094, 0.6993], ["S", "1a", 0.4628, 0.1716, 0.1673], ["S", "1a", 0.6343, 0.8254, 0.8338]], "relaxed_in": "r²SCAN+rVV10", "starting_structure": "a guess, made by putting other elements into another crystal's structure, with its cell estimated from like compounds, by learned potentials and a fit to DFT's volumes"}, "ground_state": {"method": "r²SCAN+rVV10", "program": "dft", "energy_above_hull_meV_per_atom": 7, "band_gap_eV": 0.78, "band_gap_with_spin_orbit_eV": 0.35, "magnetic_order": "none"}, "run_times": {"this_property": ["HSE06 single point with band energies, 3 runs (6 atoms): from 12 s (30 k-points, bands at 12 k-points) to 71 s (96 k-points, bands at 10 k-points) on 16 vCPUs, summing to 2.0 min.", "HSE06+SOC single point with band energies (6 atoms, 60 k-points, bands at 3 k-points): 20 min on 16 vCPUs (Intel Xeon).", "Together these used 5.8 vCPU-hours."]}}